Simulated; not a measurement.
{"series": "Core-level shifts of the host's atoms around a guest on a site of O next to Nb on a site of Zr in monoclinic ZrO₂", "what_changes": "the guest and the charge, and with them at times the shape or the kind of site", "about": "These values are gathered from the members' own records, and the series may have further members that aren't given here. A pair of members is compared in the methods that have both. The methods disagree on it if two put it in opposite orders, each by more than any stated margin, and it's otherwise too close to tell if one is within that margin. Signs are counted likewise. A percentage is null where the mean size is within the margin. Agreement between methods doesn't show that they're right.", "quantities": [{"quantity": "the O 1s shift of any O that is bonded to H, or else of the defect's own O, or else of the one whose bonds it changes most, or if our count of bonds finds none, of the one within 5.5 Å that has the largest initial-state shift, against its own site in the perfect crystal (or, if it's on none, the mean of the sites), in eV", "methods_and_checks": ["Each is a ΔSCF shift in VASP, with a whole core hole, on r²SCAN's structure in a cell of 144 sites, and is positive for a higher binding energy. A small v is a vacancy. This method missed its lab check: r²SCAN's shifts of hosts' atoms were a mean 56% off those measured for the same bonds at surfaces, at interfaces and in films, mostly too large at charged defects and too small at neutral ones, and its shifts of guests were 89% off. That of Si–H in silicon had the wrong sign, and no metal's line was checked."], "members": [{"member": "C_O–Nb_Zr(+3)", "note": "The O is on or near a site of its own, 1.5 Å from the nearest part of the defect, and has 1 C at 1.49 Å, 1 Nb at 2.13 Å and 2 Zr at 2.36 to 2.51 Å. The empty site of O is of kind 2 of 2, which has 3 Zr at 2.05 to 2.16 Å in the perfect crystal.", "r²SCAN": 2.21, "HSE06": 2.31, "PBEsol": 2.16}, {"member": "C_O–Nb_Zr(-1)", "note": "The O is on or near a site of its own, 2.3 Å from the nearest part of the defect, and has 2 Zr at 2.02 to 2.04 Å and 1 Nb at 2.28 Å. The site of O that holds C is of kind 1 of 2, which has 4 Zr at 2.15 to 2.27 Å in the perfect crystal.", "r²SCAN": -0.36, "HSE06": -0.37, "PBEsol": -0.34}, {"member": "Cl_O–Nb_Zr(-2)", "note": "The O is on or near a site of its own, 2.2 Å from the nearest part of the defect, and has 3 Zr at 2.04 to 2.28 Å and 1 Nb at 2.23 Å. The site of O that holds Cl is of kind 2 of 2, which has 3 Zr at 2.05 to 2.16 Å in the perfect crystal.", "r²SCAN": -0.75, "HSE06": -0.83, "PBEsol": -0.62}, {"member": "N_O–Nb_Zr(0)", "note": "The O is on or near a site of its own, 2.0 Å from the nearest part of the defect, and has 1 Nb at 1.97 Å and 2 Zr at 2.14 to 2.21 Å. The site of O that holds N is of kind 1 of 2, which has 4 Zr at 2.15 to 2.27 Å in the perfect crystal.", "r²SCAN": 0.2, "HSE06": 0.22, "PBEsol": 0.19}], "agreement": {"margin": 0.1, "all methods": {"on_each_member's_sign": {"agree": 4, "disagree": 0}, "on_each_pair's_order": {"agree": 6, "disagree": 0}}, "HSE06 against r²SCAN": {"on_each_member's_sign": {"agree": 4, "disagree": 0}, "on_each_pair's_order": {"agree": 6, "disagree": 0}, "mean_difference": 0.0075, "mean_absolute_difference_as_percent_of_the_mean_size": 6.0, "mean_absolute_difference_in_changes_between_members_as_percent_of_their_mean_size": 6.0}, "PBEsol against r²SCAN": {"on_each_member's_sign": {"agree": 4, "disagree": 0}, "on_each_pair's_order": {"agree": 6, "disagree": 0}, "mean_difference": 0.0225, "mean_absolute_difference_as_percent_of_the_mean_size": 6.0, "mean_absolute_difference_in_changes_between_members_as_percent_of_their_mean_size": 6.0}}}]}